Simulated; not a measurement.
{"material": "F-43m BN(110) on F-43m ZnTe(110)", "family": "junctions of semiconductors and insulators", "design": {"substrate": "ZnTe", "film": "BN F-43m", "fit": 1}, "method": "One abrupt interface between two stoichiometric slabs in vacuum, at 0 K, with the film strained to the substrate. Indices are on the axes of each space group's standard setting. Each crystal was relaxed beforehand in r²SCAN+rVV10 in VASP. The learned potential PET-MAD ranked its faces and endings, and with D3 chose the arrangement, and but for magnetic metals and some other magnets set the film's thinning and inner displacements and each slab's far face, which DFT holds as they are. r²SCAN+rVV10 in our DFT code (PAW, 480 eV, dipole correction) relaxed up to 6 Å on each side of the interface, and the same atoms of each slab alone, for up to three pairs of endings. The values are those of the pair with the highest work of separation less the cost of its two cuts, which is the potential's less what the bare slabs gain in DFT. Band edges are those of the unstrained bulk crystals in HSE06, plus any spin–orbit shift from r²SCAN in VASP, lined up by the atoms' potentials in each slab's middle, and followed to the interface along any field there.", "check_against_measurements": {"summary": "The valence offsets were compared with published measurements on 103 pairs, whatever face was measured, and the conduction offsets on 40, many of them derived from measured gaps. They were 0.91 and 0.93 eV off (root mean square). Half of the valence offsets were within 0.38 eV, but 19 missed by over 1 eV, and the worst by 3.9 eV. Sorted afterwards, those with a face that is said to be made neutral by a partly filled plane, or with a warning of a field, did no better than predicting no change, and those with a gap of over 6 eV were about 1.2 eV off. The work and the dipole are unchecked. About a fifth of the library was added after this comparison: most of its magnets, ordered alloys and semimetals, every crystal of over 24 atoms, and those with Pr, Nd or a noble gas.", "properties": {"valence offset": {"bar": "missed, with a mean error in a change of 0.92 eV, against a bar of 0.35 and 1.76 for predicting no change", "least_change_taken_as_resolved": "0.95 eV"}, "conduction offset": {"bar": "missed, with a mean error in a change of 0.70 eV, against a bar of 0.35 and 1.42 for predicting no change", "least_change_taken_as_resolved": "0.95 eV"}}}, "known_limit": "Our DFT code often warns that a k-mesh, which is shifted off Γ, lacks the crystal's symmetry. For 107 bulk crystals with that warning, the HSE06 gaps were within 0.1 eV of VASP's. Its effect on the slabs is untested.", "warnings": ["Nothing tests how far the two crystals would react in time, or whether this interface could be grown. Other faces, endings or oxygen contents can give very different values."], "substrate": {"formula": "ZnTe", "space_group": "F-43m", "lattice_lengths_A": [6.085, 6.085, 6.085], "face": "(110)", "cells_in_the_ending": 1, "outer_planes_before_relaxing": "ZnTe, ZnTe at 2.2 Å", "on_the_relaxed_bare_face": "each element's outermost atom lies at a depth of 0.0 Å for Te and 0.7 Å for Zn", "hse06_gap_eV": 2.03, "r2scan_rvv10_gap_without_spin_orbit_coupling_eV": 1.83, "spin_orbit_coupling_included": true, "bare_ionisation_energy_eV": 5.37, "bare_electron_affinity_eV": 3.34}, "film": {"formula": "BN", "space_group": "F-43m", "lattice_lengths_A": [3.611, 3.611, 3.611], "face": "(110)", "cells_in_the_ending": 1, "outer_planes_before_relaxing": "BN, BN at 1.3 Å, BN at 2.6 Å", "on_the_relaxed_bare_face": "each element's outermost atom lies at a depth of 0.0 Å for N and 0.2 Å for B", "note": "The lattice lengths are the unstrained crystal's, and the bare levels the strained film's.", "hse06_gap_eV": 5.79, "r2scan_rvv10_gap_without_spin_orbit_coupling_eV": 4.96, "spin_orbit_coupling_included": false, "bare_ionisation_energy_eV": 7.9, "bare_electron_affinity_eV": 2.11}, "fit": "3 cells of BN(110) on 1 of ZnTe(110), with [1-1-2] along [1-10], in 26.2 Å² and 84 atoms; the film is strained by −2.7% and −2.7% in the plane and +0.7% along its normal", "values": {"valence_offset_eV": -2.27, "conduction_offset_eV": 1.48, "work_of_separation_J_per_m2": 0.26, "shortest_distance_across_A": 3.25, "interface_dipole_eV": 0.26, "alignment": "straddling (type I), with the lower conduction edge in ZnTe and the higher valence edge in ZnTe"}, "standard_errors": {}, "definitions": {"valence_offset_eV": "The film's valence edge less the substrate's.", "conduction_offset_eV": "The film's conduction edge less the substrate's.", "work_of_separation_J_per_m2": "The energy to part the interface into two relaxed slabs, with the film still strained.", "shortest_distance_across_A": "The shortest distance between an atom of the substrate and one of the film.", "interface_dipole_eV": "How far joining raises the film's levels against the substrate's, from where a common vacuum level puts them."}, "search": ["the learned potential PET-MAD, with D3's dispersion, relaxed 32 placings, and has a work of separation of 0.29 J/m² for this one", "ZnTe ends, before relaxing and in one cell of its face, in ZnTe, ZnTe at 2.2 Å", "BN ends, before relaxing and in one cell of its face, in BN, BN at 1.3 Å, BN at 2.6 Å"], "other_endings": [], "bonding": "shortest distance across 3.25 Å (B–Te, the film's atom first); contacts within 1.17 times their covalent radii and 0.7 Å of both atoms' shortest: none", "structure": {"cell_A": [[4.303, 0.0, 0.0], [0.0, 6.085, 0.0], [0.0, 0.0, 48.0]], "symbols": "Zn Te Zn Te Zn Te Zn Te Zn Te Zn Te Zn Te Zn Te Zn Te B N B N B N B N B N B N B N B N B N B N B N B N B N B N B N B N B N B N B N B N B N B N B N B N B N B N B N B N B N B N B N B N B N", "substrate_atoms": 18, "positions_from_the_learned_potential_A": [[4.3, 5.62, 8.11], [2.15, 4.4, 7.38], [2.15, 3.06, 9.64], [4.3, 1.53, 9.74], [0.0, 6.07, 11.89], [2.15, 4.55, 11.85], [2.15, 3.04, 14.01], [0.0, 1.52, 14.01], [0.0, 0.0, 16.17], [2.15, 4.56, 16.17], [2.15, 3.04, 18.32], [0.0, 1.52, 18.32], [0.0, 6.07, 20.45], [2.15, 4.54, 20.48], [2.14, 3.06, 22.7], [4.3, 1.53, 22.58], [0.03, 5.64, 24.25], [2.18, 4.43, 24.92], [1.44, 3.59, 40.38], [1.61, 2.19, 40.62], [0.87, 1.67, 39.35], [3.75, 2.18, 39.33], [3.02, 1.67, 38.01], [1.58, 2.17, 38.03], [0.87, 1.67, 36.75], [3.74, 2.17, 36.75], [1.59, 3.7, 35.46], [1.58, 2.17, 35.46], [0.87, 1.67, 34.18], [3.74, 2.17, 34.18], [3.02, 1.67, 32.89], [1.58, 2.17, 32.89], [0.87, 1.67, 31.61], [3.74, 2.17, 31.61], [3.02, 1.67, 30.35], [1.58, 2.17, 30.32], [0.87, 1.67, 29.01], [3.75, 2.18, 29.02], [2.87, 1.57, 27.97], [1.61, 2.19, 27.73], [2.87, 1.56, 40.38], [3.05, 0.16, 40.62], [2.3, 5.72, 39.35], [0.88, 0.15, 39.33], [0.15, 5.72, 38.01], [3.02, 0.14, 38.03], [2.31, 5.73, 36.75], [0.87, 0.14, 36.75], [3.02, 1.67, 35.46], [3.02, 0.14, 35.46], [2.31, 5.73, 34.18], [0.87, 0.14, 34.18], [0.15, 5.73, 32.89], [3.02, 0.14, 32.89], [2.31, 5.73, 31.61], [0.87, 0.14, 31.61], [0.15, 5.72, 30.35], [3.02, 0.14, 30.32], [2.31, 5.73, 29.01], [0.88, 0.15, 29.03], [0.01, 5.62, 27.98], [3.06, 0.17, 27.73], [0.0, 5.62, 40.38], [0.18, 4.22, 40.62], [3.74, 3.69, 39.35], [2.31, 4.21, 39.33], [1.59, 3.7, 38.01], [0.15, 4.2, 38.03], [3.74, 3.7, 36.75], [2.3, 4.2, 36.75], [0.15, 5.73, 35.46], [0.15, 4.2, 35.46], [3.74, 3.7, 34.18], [2.3, 4.2, 34.18], [1.59, 3.7, 32.89], [0.15, 4.2, 32.89], [3.74, 3.7, 31.61], [2.3, 4.2, 31.61], [1.59, 3.7, 30.34], [0.15, 4.2, 30.33], [3.74, 3.7, 29.01], [2.31, 4.21, 29.02], [1.44, 3.6, 27.95], [0.18, 4.22, 27.74]], "relaxed_positions_A": [[4.3, 5.62, 8.11], [2.15, 4.4, 7.38], [2.15, 3.06, 9.64], [4.3, 1.53, 9.74], [0.0, 6.07, 11.89], [2.15, 4.55, 11.85], [2.15, 3.04, 14.01], [0.0, 1.52, 14.01], [0.0, 0.0, 16.17], [2.15, 4.56, 16.17], [2.15, 3.04, 18.32], [0.0, 1.52, 18.32], [-0.0, 6.07, 20.44], [2.15, 4.55, 20.48], [2.14, 3.06, 22.68], [4.3, 1.54, 22.57], [0.03, 5.65, 24.22], [2.18, 4.43, 24.9], [1.43, 3.59, 40.42], [1.61, 2.2, 40.65], [0.87, 1.67, 39.38], [3.75, 2.18, 39.36], [3.02, 1.67, 38.04], [1.58, 2.18, 38.06], [0.87, 1.67, 36.78], [3.74, 2.18, 36.78], [1.59, 3.7, 35.49], [1.58, 2.18, 35.49], [0.87, 1.67, 34.21], [3.74, 2.18, 34.21], [3.02, 1.67, 32.92], [1.58, 2.18, 32.92], [0.87, 1.67, 31.64], [3.74, 2.18, 31.64], [3.02, 1.67, 30.37], [1.58, 2.18, 30.35], [0.86, 1.67, 29.02], [3.74, 2.18, 29.05], [2.87, 1.57, 27.99], [1.61, 2.19, 27.76], [2.87, 1.56, 40.42], [3.05, 0.17, 40.65], [2.3, 5.73, 39.38], [0.88, 0.16, 39.36], [0.15, 5.73, 38.04], [3.02, 0.15, 38.06], [2.31, 5.73, 36.78], [0.87, 0.15, 36.78], [3.02, 1.67, 35.49], [3.02, 0.15, 35.49], [2.31, 5.73, 34.21], [0.87, 0.15, 34.21], [0.15, 5.73, 32.92], [3.02, 0.15, 32.92], [2.31, 5.73, 31.64], [0.87, 0.15, 31.64], [0.15, 5.73, 30.37], [3.02, 0.15, 30.35], [2.3, 5.72, 29.02], [0.88, 0.15, 29.05], [0.01, 5.63, 27.99], [3.05, 0.17, 27.76], [0.0, 5.62, 40.42], [0.18, 4.22, 40.65], [3.74, 3.7, 39.38], [2.31, 4.21, 39.36], [1.59, 3.7, 38.04], [0.15, 4.2, 38.06], [3.74, 3.7, 36.78], [2.3, 4.21, 36.78], [0.15, 5.73, 35.49], [0.15, 4.21, 35.49], [3.74, 3.7, 34.21], [2.3, 4.21, 34.21], [1.59, 3.7, 32.92], [0.15, 4.21, 32.92], [3.74, 3.7, 31.64], [2.3, 4.21, 31.64], [1.58, 3.7, 30.36], [0.15, 4.2, 30.36], [3.73, 3.7, 29.02], [2.31, 4.21, 29.04], [1.45, 3.6, 27.96], [0.17, 4.22, 27.77]], "largest_force_eV_per_A": 0.037}, "run_times": ["structure search with the learned potential PET-MAD and D3 (84 atoms): 182 s on 16 vCPUs (Intel Xeon).", "r²SCAN+rVV10 potentials and edges of a bulk crystal in our DFT code, 2 runs (2 atoms): 4 to 5 s each on 16 vCPUs (AMD EPYC).", "HSE06 band edges of a bulk crystal in our DFT code, 2 runs (2 atoms): 6 to 26 s each on 16 vCPUs (AMD EPYC, Intel Xeon).", "r²SCAN+rVV10 relaxation of a slab in our DFT code, 3 runs (18 to 84 atoms): 23 to 135 s each on 16 vCPUs (AMD EPYC).", "r²SCAN+rVV10 single point of a slab in our DFT code, 3 runs (18 to 84 atoms): 11 to 56 s each on 16 vCPUs (AMD EPYC)."]}